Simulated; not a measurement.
{"material": "R-3c Cr₂O₃(0001) on P-3m1 MgAl₂C₂(0001)", "family": "junctions of semiconductors and insulators", "design": {"substrate": "MgAl2C2", "film": "Cr2O3", "fit": 1}, "method": "One abrupt interface between two stoichiometric slabs in vacuum, at 0 K, with the film strained to the substrate. Indices are on the axes of each space group's standard setting. Each crystal was relaxed beforehand in r²SCAN+rVV10 in VASP. The learned potential PET-MAD ranked its faces and endings, and with D3 chose the arrangement, and but for magnetic metals and some other magnets set the film's thinning and inner displacements and each slab's far face, which DFT holds as they are. r²SCAN+rVV10 in our DFT code (PAW, 480 eV, dipole correction) relaxed up to 6 Å on each side of the interface, and the same atoms of each slab alone, for up to three pairs of endings. The values are those of the pair with the highest work of separation less the cost of its two cuts, which is the potential's less what the bare slabs gain in DFT. Band edges are those of the unstrained bulk crystals in HSE06, plus any spin–orbit shift from r²SCAN in VASP, lined up by the atoms' potentials in each slab's middle, and followed to the interface along any field there.", "check_against_measurements": {"summary": "The valence offsets were compared with published measurements on 103 pairs, whatever face was measured, and the conduction offsets on 40, many of them derived from measured gaps. They were 0.91 and 0.93 eV off (root mean square). Half of the valence offsets were within 0.38 eV, but 19 missed by over 1 eV, and the worst by 3.9 eV. Sorted afterwards, those with a face that is said to be made neutral by a partly filled plane, or with a warning of a field, did no better than predicting no change, and those with a gap of over 6 eV were about 1.2 eV off. The work and the dipole are unchecked. About a fifth of the library was added after this comparison: most of its magnets, ordered alloys and semimetals, every crystal of over 24 atoms, and those with Pr, Nd or a noble gas.", "properties": {"valence offset": {"bar": "missed, with a mean error in a change of 0.92 eV, against a bar of 0.35 and 1.76 for predicting no change", "least_change_taken_as_resolved": "0.95 eV"}, "conduction offset": {"bar": "missed, with a mean error in a change of 0.70 eV, against a bar of 0.35 and 1.42 for predicting no change", "least_change_taken_as_resolved": "0.95 eV"}}}, "known_limit": "Our DFT code often warns that a k-mesh, which is shifted off Γ, lacks the crystal's symmetry. For 107 bulk crystals with that warning, the HSE06 gaps were within 0.1 eV of VASP's. Its effect on the slabs is untested.", "warnings": ["HSE06 can miss a magnet's gap by over 1 eV. It makes those of iron(III)'s and chromium(III)'s oxides too wide, and those of manganese(II)'s compounds too narrow.", "Nothing tests how far the two crystals would react in time, or whether this interface could be grown. Other faces, endings or oxygen contents can give very different values."], "caution": "Some of these results are doubtful; see the notes after them.", "substrate": {"formula": "MgAl2C2", "space_group": "P-3m1", "lattice_lengths_A": [3.366, 3.366, 5.76], "face": "(0001)", "cells_in_the_ending": 1, "outer_planes_before_relaxing": "Al, C at 0.5 Å, Mg at 2.0 Å", "on_the_relaxed_bare_face": "each element's outermost atom lies at a depth of 0.0 Å for Al, 0.4 Å for C and 2.0 Å for Mg", "hse06_gap_eV": 2.53, "r2scan_rvv10_gap_without_spin_orbit_coupling_eV": 2.13, "spin_orbit_coupling_included": false, "bare_ionisation_energy_eV": 4.26, "bare_electron_affinity_eV": 1.74}, "film": {"formula": "Cr2O3", "space_group": "R-3c", "lattice_lengths_A": [4.943, 4.943, 13.626], "face": "(0001)", "cells_in_the_ending": 1, "outer_planes_before_relaxing": "Cr, O₃ at 0.9 Å, Cr at 1.9 Å, Cr at 2.3 Å", "on_the_relaxed_bare_face": "each element's outermost atom lies at a depth of 0.0 Å for Cr and 0.3 Å for O", "space_group_note": "The group is that without the spins. The cell was relaxed in a magnetic order of lower symmetry.", "note": "The lattice lengths are the unstrained crystal's, and the bare levels the strained film's.", "hse06_gap_eV": 4.54, "r2scan_rvv10_gap_without_spin_orbit_coupling_eV": 2.59, "spin_orbit_coupling_included": false, "bare_ionisation_energy_eV": 6.66, "bare_electron_affinity_eV": 2.12}, "fit": "3 cells of Cr₂O₃(0001) on 7 of MgAl₂C₂(0001), with [1-100] along [5-4-10], in 68.7 Å² and 260 atoms; the film is strained by +4.0% and +4.0% in the plane and −2.5% along its normal", "values": {"valence_offset_eV": -2.93, "conduction_offset_eV": -0.91, "work_of_separation_J_per_m2": 1.45, "shortest_distance_across_A": 1.95, "interface_dipole_eV": -0.53, "alignment": "staggered (type II), with the lower conduction edge in Cr₂O₃ and the higher valence edge in MgAl₂C₂"}, "standard_errors": {}, "definitions": {"valence_offset_eV": "The film's valence edge less the substrate's.", "conduction_offset_eV": "The film's conduction edge less the substrate's.", "work_of_separation_J_per_m2": "The energy to part the interface into two relaxed slabs, with the film still strained.", "shortest_distance_across_A": "The shortest distance between an atom of the substrate and one of the film.", "interface_dipole_eV": "How far joining raises the film's levels against the substrate's, from where a common vacuum level puts them."}, "search": ["the learned potential PET-MAD, with D3's dispersion, relaxed 32 placings, and has a work of separation of 1.60 J/m² for this one", "MgAl₂C₂ ends, before relaxing and in one cell of its face, in Al, C at 0.5 Å, Mg at 2.0 Å", "Cr₂O₃ ends, before relaxing and in one cell of its face, in Cr, O₃ at 0.9 Å, Cr at 1.9 Å, Cr at 2.3 Å", "the potential has no spin, and was given Ga in place of Cr"], "other_endings": [], "bonding": "shortest distance across 1.95 Å (O–Al, the film's atom first); contacts within 1.17 times their covalent radii and 0.7 Å of both atoms' shortest: O–Al 8.7 per nm² at 1.95–2.03 Å, Cr–C 4.4 per nm² at 2.10 Å, Cr–Al 5.8 per nm² at 2.53–2.93 Å", "magnetism": ["bulk Cr₂O₃ is antiferromagnetic, with 2.8 µB on Cr, which came lowest from 10 collinear starts in VASP's r²SCAN before it was relaxed, by 23 meV for each magnetic atom; longer and non-collinear orders weren't tried, and the real crystal's may differ", "in our DFT code's spheres, which differ from VASP's, its magnetic atoms nearest the interface have 2.3 µB on Cr, against 2.2 µB on Cr at the bare face; inside the slab they have 2.4 µB on Cr", "Cr₂O₃'s cells are counted as magnetic ones, and its slab's moments needn't cancel", "with spins started as in the bulk, the joined cell has 0.1 µB, and its parts 0.0"], "moments_of_the_structures_atoms_bohr_magnetons": [0.0, 0.0, 0.0, 0.0, 0.0, -0.0, 0.0, 0.0, 0.0, 0.0, -0.0, 0.0, 0.0, 0.0, 0.0, 0.0, 0.02, 0.0, 0.07, -0.02, 0.0, 0.0, 0.0, 0.0, 0.0, -0.0, 0.0, 0.0, 0.0, 0.0, -0.0, 0.0, 0.0, 0.0, 0.0, 0.0, 0.0, 0.0, 0.07, 0.0, 0.0, 0.0, 0.0, 0.0, 0.0, -0.0, 0.0, 0.0, 0.0, 0.0, -0.0, 0.0, 0.0, 0.0, 0.0, -0.0, 0.01, 0.0, 0.01, -0.0, 0.0, 0.0, 0.0, 0.0, 0.0, -0.0, 0.0, 0.0, 0.0, 0.0, -0.0, 0.0, 0.0, 0.0, 0.0, -0.0, 0.01, -0.0, 0.02, -0.0, 0.0, 0.0, 0.0, 0.0, 0.0, -0.0, 0.0, 0.0, 0.0, 0.0, -0.0, 0.0, 0.0, 0.0, 0.0, -0.0, 0.0, -0.0, 0.01, 0.0, 0.0, 0.0, 0.0, 0.0, 0.0, -0.0, 0.0, 0.0, 0.0, 0.0, -0.0, 0.0, 0.0, 0.0, 0.0, 0.0, 0.01, -0.0, 0.07, -0.0, 0.0, 0.0, 0.0, 0.0, 0.0, -0.0, 0.0, 0.0, 0.0, 0.0, -0.0, 0.0, 0.0, 0.0, 0.0, -0.0, 0.0, -0.0, 0.01, 0.0, 2.14, -0.05, -0.06, -0.06, -2.28, 2.44, 0.0, 0.0, 0.0, -2.35, 2.38, 0.0, 0.0, 0.0, -2.4, 2.43, -0.0, -0.0, -0.0, -2.41, 2.41, -0.0, -0.0, 0.0, -2.41, 2.42, 0.0, 0.01, -0.0, -2.4, 2.34, -0.0, 0.01, 0.01, -2.35, 2.33, 0.03, 0.02, 0.0, -2.32, 2.14, -0.05, -0.06, -0.06, -2.28, 2.44, 0.0, 0.0, 0.0, -2.35, 2.38, 0.0, 0.0, 0.0, -2.4, 2.43, -0.0, -0.0, -0.0, -2.41, 2.41, 0.0, -0.0, -0.0, -2.41, 2.42, 0.01, -0.0, 0.0, -2.44, 2.34, 0.02, -0.0, -0.0, -2.35, 2.38, 0.0, 0.03, 0.02, -2.32, 2.14, -0.05, -0.06, -0.06, -2.28, 2.44, 0.0, 0.0, 0.0, -2.35, 2.38, 0.0, 0.0, 0.0, -2.4, 2.43, -0.0, -0.0, -0.0, -2.41, 2.41, -0.0, 0.0, -0.0, -2.41, 2.42, -0.0, 0.0, 0.01, -2.26, 2.34, 0.01, 0.02, 0.02, -2.36, 2.09, 0.02, 0.0, 0.03, -2.32], "structure": {"cell_A": [[-1.683, 8.746, 0.0], [-6.732, -5.83, 0.0], [0.0, 0.0, 53.76]], "symbols": "Al C Mg C Al Al C Mg C Al Al C Mg C Al Al C Mg C Al Al C Mg C Al Al C Mg C Al Al C Mg C Al Al C Mg C Al Al C Mg C Al Al C Mg C Al Al C Mg C Al Al C Mg C Al Al C Mg C Al Al C Mg C Al Al C Mg C Al Al C Mg C Al Al C Mg C Al Al C Mg C Al Al C Mg C Al Al C Mg C Al Al C Mg C Al Al C Mg C Al Al C Mg C Al Al C Mg C Al Al C Mg C Al Al C Mg C Al Al C Mg C Al Al C Mg C Al Cr O O O Cr Cr O O O Cr Cr O O O Cr Cr O O O Cr Cr O O O Cr Cr O O O Cr Cr O O O Cr Cr O O O Cr Cr O O O Cr Cr O O O Cr Cr O O O Cr Cr O O O Cr Cr O O O Cr Cr O O O Cr Cr O O O Cr Cr O O O Cr Cr O O O Cr Cr O O O Cr Cr O O O Cr Cr O O O Cr Cr O O O Cr Cr O O O Cr Cr O O O Cr Cr O O O Cr", "substrate_atoms": 140, "positions_from_the_learned_potential_A": [[-3.37, -1.94, 7.32], [-5.05, -0.97, 7.75], [-5.05, -2.91, 9.34], [-3.37, -1.94, 10.89], [-5.05, -0.97, 11.35], [-3.37, -1.94, 13.08], [-5.05, -0.97, 13.55], [-5.05, -2.92, 15.1], [-3.37, -1.94, 16.66], [-5.05, -0.97, 17.12], [-3.37, -1.94, 18.84], [-5.05, -0.97, 19.31], [-5.05, -2.92, 20.86], [-3.37, -1.94, 22.42], [-5.05, -0.97, 22.88], [-3.36, -1.92, 24.64], [-5.05, -0.97, 25.18], [-4.95, -3.05, 26.65], [-3.29, -2.0, 28.48], [-5.05, -0.97, 28.78], [-5.05, 0.98, 7.32], [-6.73, 1.95, 7.75], [-6.73, 0.0, 9.34], [-5.05, 0.97, 10.89], [-6.73, 1.94, 11.35], [-5.05, 0.97, 13.08], [-6.73, 1.94, 13.55], [-6.73, 0.0, 15.1], [-5.05, 0.97, 16.66], [-6.73, 1.94, 17.12], [-5.05, 0.97, 18.84], [-6.73, 1.94, 19.31], [-6.73, 0.0, 20.86], [-5.05, 0.97, 22.42], [-6.73, 1.94, 22.88], [-5.07, 0.96, 24.64], [-6.74, 1.92, 25.02], [-6.89, -0.01, 26.65], [-5.03, 1.06, 28.48], [-6.99, 1.94, 28.66], [-1.68, 0.98, 7.32], [-3.37, 1.95, 7.75], [-3.37, 0.0, 9.34], [-1.68, 0.97, 10.89], [-3.37, 1.94, 11.35], [-1.68, 0.97, 13.08], [-3.37, 1.94, 13.55], [-3.37, 0.0, 15.1], [-1.68, 0.97, 16.66], [-3.37, 1.94, 17.12], [-1.68, 0.97, 18.84], [-3.37, 1.94, 19.31], [-3.37, 0.0, 20.86], [-1.68, 0.97, 22.42], [-3.37, 1.94, 22.88], [-1.68, 1.0, 24.62], [-3.39, 1.94, 25.05], [-3.29, 0.15, 26.65], [-1.63, 1.04, 27.95], [-3.07, 2.07, 28.81], [-3.37, 3.89, 7.32], [-5.05, 4.86, 7.75], [-5.05, 2.92, 9.34], [-3.37, 3.89, 10.89], [-5.05, 4.86, 11.35], [-3.37, 3.89, 13.08], [-5.05, 4.86, 13.55], [-5.05, 2.92, 15.1], [-3.37, 3.89, 16.66], [-5.05, 4.86, 17.12], [-3.37, 3.89, 18.84], [-5.05, 4.86, 19.31], [-5.05, 2.92, 20.86], [-3.37, 3.89, 22.42], [-5.05, 4.86, 22.88], [-3.36, 3.89, 24.66], [-5.04, 4.88, 25.05], [-5.01, 2.88, 26.72], [-3.36, 3.88, 28.05], [-5.08, 4.54, 28.82], [-6.73, 3.89, 7.32], [-6.73, -3.88, 7.75], [-6.73, -5.83, 9.34], [-6.73, 3.89, 10.89], [-6.73, -3.89, 11.35], [-6.73, 3.89, 13.08], [-6.73, -3.89, 13.55], [0.0, 0.0, 15.1], [-6.73, 3.89, 16.66], [-6.73, -3.89, 17.12], [-6.73, 3.89, 18.84], [-6.73, -3.89, 19.31], [0.0, 0.0, 20.86], [-6.73, 3.89, 22.42], [-6.73, -3.89, 22.88], [-6.71, 3.87, 24.62], [-6.71, -3.89, 25.02], [-8.41, 2.91, 26.51], [-6.7, 3.8, 27.95], [-6.6, -4.11, 28.65], [-6.73, -1.94, 7.32], [-1.68, 4.86, 7.75], [-1.68, 2.92, 9.34], [-6.73, -1.94, 10.89], [-1.68, 4.86, 11.35], [-6.73, -1.94, 13.08], [-1.68, 4.86, 13.55], [-1.68, 2.92, 15.1], [-6.73, -1.94, 16.66], [-1.68, 4.86, 17.12], [-6.73, -1.94, 18.84], [-1.68, 4.86, 19.31], [-1.68, 2.92, 20.86], [-6.73, -1.94, 22.42], [-1.68, 4.86, 22.88], [-6.71, -1.96, 24.64], [-1.66, 4.84, 25.05], [-1.66, 2.96, 26.72], [-6.82, -1.98, 28.48], [-1.93, 5.04, 28.82], [-1.68, 6.81, 7.32], [-1.68, -0.97, 7.75], [-3.37, 5.83, 9.34], [-1.68, 6.8, 10.89], [-1.68, -0.97, 11.35], [-1.68, 6.8, 13.08], [-1.68, -0.97, 13.55], [-3.37, 5.83, 15.1], [-1.68, 6.8, 16.66], [-1.68, -0.97, 17.12], [-1.68, 6.8, 18.84], [-1.68, -0.97, 19.31], [-3.37, 5.83, 20.86], [-1.68, 6.8, 22.42], [-1.68, -0.97, 22.88], [-1.71, 6.79, 24.62], [-1.69, -0.95, 25.02], [-3.42, 5.82, 26.73], [-1.77, 6.81, 27.95], [-1.55, -0.75, 28.65], [-7.28, -2.92, 46.44], [-1.08, 1.2, 46.36], [-3.45, -0.63, 46.36], [-5.53, -2.53, 46.36], [-2.79, 0.96, 45.53], [-8.4, 2.91, 45.16], [-1.75, -0.24, 44.19], [-4.35, 0.67, 44.19], [-2.27, 2.46, 44.19], [-7.28, -2.92, 43.37], [-2.79, 0.97, 42.76], [-1.57, 4.1, 41.97], [-5.74, -2.63, 41.97], [-1.06, 1.43, 41.97], [-8.4, 2.91, 41.07], [-7.28, -2.92, 40.66], [-2.33, 2.69, 39.76], [-1.53, -0.3, 39.76], [-6.2, -4.35, 39.76], [-2.79, 0.97, 38.85], [-8.4, 2.91, 38.44], [-3.82, 2.15, 37.54], [-1.25, 1.26, 37.54], [-3.3, -0.52, 37.54], [-7.28, -2.92, 36.64], [-2.79, 0.97, 36.23], [-6.25, -4.11, 35.33], [-2.09, 2.62, 35.33], [-6.76, -1.44, 35.33], [-8.4, 2.91, 34.57], [-0.57, 2.87, 33.93], [-1.05, 1.15, 33.0], [-3.42, -0.69, 33.22], [-5.59, -2.51, 33.22], [-2.83, 0.98, 32.37], [-8.41, 2.91, 31.56], [-1.56, -0.57, 30.56], [-4.23, 0.53, 31.18], [-2.41, 2.52, 30.7], [-7.35, -2.56, 30.4], [-3.91, 6.8, 46.44], [-4.44, 5.08, 46.36], [-6.81, 3.25, 46.36], [-2.16, 7.19, 46.36], [-6.16, 4.85, 45.53], [-3.35, 3.88, 45.16], [-5.12, 3.65, 44.19], [-6.03, -4.19, 44.19], [-3.95, -2.4, 44.19], [-3.91, 6.8, 43.37], [-6.16, 4.85, 42.76], [-3.26, -0.76, 41.97], [-2.37, 7.09, 41.97], [-4.43, 5.31, 41.97], [-3.35, 3.88, 41.07], [-3.91, 6.8, 40.66], [-4.01, -2.17, 39.76], [-4.89, 3.59, 39.76], [-2.84, 5.36, 39.76], [-6.16, 4.85, 38.85], [-3.35, 3.88, 38.44], [-5.5, -2.7, 37.54], [-4.62, 5.15, 37.54], [-6.67, 3.37, 37.54], [-3.91, 6.8, 36.64], [-6.16, 4.85, 36.23], [-2.89, 5.61, 35.33], [-3.77, -2.24, 35.33], [-1.71, -0.47, 35.33], [-3.35, 3.88, 34.58], [-3.87, 6.79, 33.92], [-4.33, 5.06, 33.1], [-6.87, 3.25, 33.0], [-2.14, 7.24, 33.0], [-6.13, 4.88, 32.38], [-3.36, 3.88, 31.72], [-5.01, 3.74, 30.7], [-6.44, -4.2, 30.56], [-4.14, -2.44, 31.19], [-4.19, 6.56, 30.39], [-5.59, 1.94, 46.44], [-6.13, 0.22, 46.36], [-1.76, 4.23, 46.36], [-3.85, 2.33, 46.36], [-7.84, -0.01, 45.53], [-5.03, -0.98, 45.16], [-6.8, -1.21, 44.19], [-2.66, 5.53, 44.19], [-7.32, 1.49, 44.19], [-5.6, 1.94, 43.37], [-7.84, -0.01, 42.76], [-6.62, 3.13, 41.97], [-4.05, 2.23, 41.97], [-6.11, 0.46, 41.97], [-5.03, -0.98, 41.07], [-5.6, 1.94, 40.66], [-7.37, 1.72, 39.76], [-6.58, -1.27, 39.76], [-4.52, 0.51, 39.76], [-7.84, -0.01, 38.85], [-5.03, -0.98, 38.44], [-2.13, 7.01, 37.54], [-6.3, 0.29, 37.54], [-1.62, 4.34, 37.54], [-5.6, 1.94, 36.64], [-7.84, -0.01, 36.23], [-4.57, 0.75, 35.33], [-7.14, 1.64, 35.33], [-5.08, 3.42, 35.33], [-5.04, -0.98, 34.73], [-5.61, 1.98, 33.93], [-6.09, 0.27, 33.22], [-1.84, 4.14, 33.1], [-3.88, 2.45, 33.09], [-7.82, -0.05, 32.39], [-5.04, -0.98, 32.03], [-6.75, -1.02, 31.19], [-2.65, 5.38, 30.69], [-7.14, 1.84, 30.56], [-5.27, 1.82, 30.39]], "relaxed_positions_A": [[-3.37, -1.94, 7.32], [-5.05, -0.97, 7.75], [-5.05, -2.91, 9.34], [-3.37, -1.94, 10.89], [-5.05, -0.97, 11.35], [-3.37, -1.94, 13.08], [-5.05, -0.97, 13.55], [-5.05, -2.92, 15.1], [-3.37, -1.94, 16.66], [-5.05, -0.97, 17.12], [-3.37, -1.94, 18.84], [-5.05, -0.97, 19.31], [-5.05, -2.92, 20.86], [-3.37, -1.94, 22.42], [-5.05, -0.97, 22.88], [-3.36, -1.94, 24.64], [-5.05, -0.97, 25.21], [-5.04, -3.03, 26.66], [-3.24, -2.0, 28.64], [-5.05, -0.97, 29.13], [-5.05, 0.98, 7.32], [-6.73, 1.95, 7.75], [-6.73, 0.0, 9.34], [-5.05, 0.97, 10.89], [-6.73, 1.94, 11.35], [-5.05, 0.97, 13.08], [-6.73, 1.94, 13.55], [-6.73, 0.0, 15.1], [-5.05, 0.97, 16.66], [-6.73, 1.94, 17.12], [-5.05, 0.97, 18.84], [-6.73, 1.94, 19.31], [-6.73, 0.0, 20.86], [-5.05, 0.97, 22.42], [-6.73, 1.94, 22.88], [-5.05, 0.97, 24.64], [-6.73, 1.93, 25.05], [-6.83, 0.05, 26.65], [-5.06, 1.1, 28.64], [-6.93, 1.96, 28.73], [-1.68, 0.98, 7.32], [-3.37, 1.95, 7.75], [-3.37, 0.0, 9.34], [-1.68, 0.97, 10.89], [-3.37, 1.94, 11.35], [-1.68, 0.97, 13.08], [-3.37, 1.94, 13.55], [-3.37, 0.0, 15.1], [-1.68, 0.97, 16.66], [-3.37, 1.94, 17.12], [-1.68, 0.97, 18.84], [-3.37, 1.94, 19.31], [-3.37, 0.0, 20.86], [-1.68, 0.97, 22.42], [-3.37, 1.94, 22.88], [-1.68, 0.98, 24.61], [-3.38, 1.93, 25.07], [-3.27, 0.06, 26.66], [-1.64, 1.0, 28.01], [-3.12, 2.05, 28.8], [-3.37, 3.89, 7.32], [-5.05, 4.86, 7.75], [-5.05, 2.92, 9.34], [-3.37, 3.89, 10.89], [-5.05, 4.86, 11.35], [-3.37, 3.89, 13.08], [-5.05, 4.86, 13.55], [-5.05, 2.92, 15.1], [-3.37, 3.89, 16.66], [-5.05, 4.86, 17.12], [-3.37, 3.89, 18.84], [-5.05, 4.86, 19.31], [-5.05, 2.92, 20.86], [-3.37, 3.89, 22.42], [-5.05, 4.86, 22.88], [-3.37, 3.89, 24.64], [-5.05, 4.87, 25.07], [-5.04, 2.93, 26.69], [-3.36, 3.89, 28.05], [-5.07, 4.59, 28.8], [-6.73, 3.89, 7.32], [-6.73, -3.88, 7.75], [-6.73, -5.83, 9.34], [-6.73, 3.89, 10.89], [-6.73, -3.89, 11.35], [-6.73, 3.89, 13.08], [-6.73, -3.89, 13.55], [0.0, 0.0, 15.1], [-6.73, 3.89, 16.66], [-6.73, -3.89, 17.12], [-6.73, 3.89, 18.84], [-6.73, -3.89, 19.31], [0.0, 0.0, 20.86], [-6.73, 3.89, 22.42], [-6.73, -3.89, 22.88], [-6.72, 3.88, 24.61], [-6.72, -3.88, 25.05], [-8.41, 2.91, 26.58], [-6.73, 3.83, 28.01], [-6.64, -4.07, 28.73], [-6.73, -1.94, 7.32], [-1.68, 4.86, 7.75], [-1.68, 2.92, 9.34], [-6.73, -1.94, 10.89], [-1.68, 4.86, 11.35], [-6.73, -1.94, 13.08], [-1.68, 4.86, 13.55], [-1.68, 2.92, 15.1], [-6.73, -1.94, 16.66], [-1.68, 4.86, 17.12], [-6.73, -1.94, 18.84], [-1.68, 4.86, 19.31], [-1.68, 2.92, 20.86], [-6.73, -1.94, 22.42], [-1.68, 4.86, 22.88], [-6.73, -1.95, 24.64], [-1.67, 4.85, 25.07], [-1.7, 2.91, 26.69], [-6.84, -2.02, 28.64], [-1.9, 5.01, 28.8], [-1.68, 6.81, 7.32], [-1.68, -0.97, 7.75], [-3.37, 5.83, 9.34], [-1.68, 6.8, 10.89], [-1.68, -0.97, 11.35], [-1.68, 6.8, 13.08], [-1.68, -0.97, 13.55], [-3.37, 5.83, 15.1], [-1.68, 6.8, 16.66], [-1.68, -0.97, 17.12], [-1.68, 6.8, 18.84], [-1.68, -0.97, 19.31], [-3.37, 5.83, 20.86], [-1.68, 6.8, 22.42], [-1.68, -0.97, 22.88], [-1.7, 6.8, 24.61], [-1.69, -0.96, 25.05], [-3.35, 5.81, 26.69], [-1.72, 6.82, 28.01], [-1.57, -0.8, 28.73], [-7.28, -2.92, 46.33], [-1.08, 1.2, 46.24], [-3.45, -0.63, 46.25], [-5.53, -2.52, 46.25], [-2.8, 0.96, 45.42], [-8.41, 2.91, 45.05], [-1.76, -0.23, 44.07], [-4.35, 0.67, 44.07], [-2.27, 2.46, 44.07], [-7.28, -2.92, 43.26], [-2.8, 0.97, 42.64], [-1.58, 4.1, 41.85], [-5.74, -2.63, 41.85], [-1.07, 1.43, 41.85], [-8.41, 2.91, 40.95], [-7.28, -2.92, 40.54], [-2.33, 2.69, 39.64], [-1.53, -0.3, 39.64], [-6.21, -4.35, 39.64], [-2.8, 0.97, 38.74], [-8.41, 2.91, 38.33], [-3.82, 2.15, 37.42], [-1.25, 1.26, 37.43], [-3.31, -0.52, 37.43], [-7.28, -2.92, 36.52], [-2.8, 0.97, 36.11], [-6.26, -4.11, 35.21], [-2.09, 2.62, 35.21], [-6.77, -1.44, 35.21], [-8.41, 2.91, 34.31], [-0.57, 2.88, 33.93], [-1.03, 1.16, 32.99], [-3.42, -0.68, 33.14], [-5.59, -2.53, 33.14], [-2.74, 0.83, 31.98], [-8.41, 2.91, 31.71], [-1.66, -0.51, 30.74], [-4.26, 0.32, 30.97], [-2.55, 2.36, 30.64], [-7.45, -2.54, 30.58], [-3.92, 6.8, 46.33], [-4.45, 5.08, 46.24], [-6.82, 3.25, 46.25], [-2.17, 7.19, 46.25], [-6.16, 4.85, 45.42], [-3.36, 3.88, 45.05], [-5.13, 3.65, 44.07], [-6.04, -4.19, 44.07], [-3.96, -2.4, 44.07], [-3.92, 6.8, 43.26], [-6.16, 4.85, 42.64], [-3.26, -0.76, 41.85], [-2.38, 7.09, 41.85], [-4.43, 5.31, 41.85], [-3.36, 3.88, 40.95], [-3.92, 6.8, 40.54], [-4.01, -2.16, 39.64], [-4.9, 3.59, 39.64], [-2.84, 5.36, 39.64], [-6.16, 4.85, 38.74], [-3.36, 3.88, 38.33], [-5.51, -2.7, 37.42], [-4.62, 5.15, 37.43], [-6.68, 3.37, 37.43], [-3.92, 6.8, 36.52], [-6.16, 4.85, 36.11], [-2.89, 5.61, 35.21], [-3.78, -2.24, 35.21], [-1.72, -0.47, 35.21], [-3.36, 3.88, 34.28], [-3.89, 6.8, 33.93], [-4.37, 5.12, 32.91], [-6.88, 3.22, 32.99], [-2.17, 7.26, 32.99], [-6.31, 4.87, 31.98], [-3.36, 3.88, 31.69], [-5.08, 3.95, 30.64], [-6.34, -4.14, 30.74], [-4.3, -2.3, 30.97], [-4.17, 6.47, 30.58], [-5.6, 1.94, 46.33], [-6.13, 0.23, 46.24], [-1.77, 4.23, 46.25], [-3.85, 2.33, 46.25], [-7.85, -0.01, 45.42], [-5.04, -0.98, 45.05], [-6.81, -1.21, 44.07], [-2.67, 5.53, 44.07], [-7.32, 1.49, 44.07], [-5.6, 1.94, 43.26], [-7.85, -0.0, 42.64], [-6.63, 3.13, 41.85], [-4.06, 2.23, 41.85], [-6.12, 0.46, 41.85], [-5.04, -0.98, 40.95], [-5.6, 1.94, 40.54], [-7.38, 1.72, 39.64], [-6.58, -1.27, 39.64], [-4.53, 0.51, 39.64], [-7.85, -0.0, 38.74], [-5.04, -0.98, 38.33], [-2.14, 7.01, 37.42], [-6.3, 0.29, 37.43], [-1.63, 4.34, 37.43], [-5.6, 1.94, 36.52], [-7.85, -0.0, 36.11], [-4.58, 0.75, 35.21], [-7.14, 1.64, 35.21], [-5.09, 3.42, 35.21], [-5.04, -0.98, 34.42], [-5.62, 1.96, 33.93], [-6.11, 0.28, 33.13], [-1.78, 4.14, 32.91], [-3.92, 2.38, 32.91], [-7.75, 0.11, 31.98], [-5.04, -0.98, 32.06], [-6.55, -0.95, 30.96], [-2.44, 5.34, 30.64], [-7.14, 1.73, 30.74], [-5.2, 1.89, 30.58]], "largest_force_eV_per_A": 0.05}, "notes_on_the_results": {"warnings": ["The slab of Cr₂O₃ carries a field, by which its levels are put 0.27 eV lower at the interface than in its middle. The values are less sure for that.", "Alone, the slab of Cr₂O₃ has states deep in its gap, as a face that isn't fully reconstructed does. Its bare levels, the dipole and the work may therefore be far from a real surface's, and so may the line-up where the crystals hardly bond.", "The joined cell has next to no gap in r²SCAN, so the offsets depend on how the states there are filled."]}, "run_times": ["structure search with the learned potential PET-MAD and D3 (260 atoms): 530 s on 16 vCPUs (AMD EPYC).", "r²SCAN+rVV10 potentials and edges of a bulk crystal in our DFT code, 2 runs (5 to 10 atoms): 4 to 21 s each on 16 vCPUs (AMD EPYC).", "HSE06 band edges of a bulk crystal in our DFT code, 2 runs (5 to 10 atoms): 6 to 43 s each on 16 vCPUs (AMD EPYC, Intel Xeon).", "r²SCAN+rVV10 relaxation of a slab in our DFT code, 3 runs (120 to 260 atoms): 88 to 4,003 s each on 16 vCPUs (Intel Xeon).", "r²SCAN+rVV10 single point of a slab in our DFT code (260 atoms): 1,320 s on 60 vCPUs (Intel Xeon).", "r²SCAN+rVV10 single point of a slab in our DFT code, 2 runs (120 to 140 atoms): 126 to 410 s each on 16 vCPUs (Intel Xeon)."]}